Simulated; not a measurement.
{"formula": "CsTcF6", "space_group": "R-3m", "property": "Bader charges", "method": {"name": "r²SCAN, with Bader's analysis of the density", "program": "our DFT code", "known_error": "In our tests on over 100 crystals, our DFT code's and VASP's mean charges of an element differed by 0.01 e in the median, and by about 0.3 e at most, in perchlorates, where our DFT code's match a calculation with all the electrons."}, "notes": ["A Bader charge is not an oxidation state: in a salt it's usually smaller, and in an alloy it also counts how the atoms share the space.", "Our own script averages the atoms' charges, and gives any maximum of the density on a bond between two like atoms of a non-metal or metalloid to those atoms.", "The remaining notes are on the crystal's structure and ground state.", "r²SCAN can choose the wrong magnetic order, or give one to a crystal that really has none."], "caution": "The crystal's structure or ground state is in some doubt; see the notes after the results.", "structure": {"cell": {"a": 8.014, "c": 7.992}, "sites": [["Cs", "3a", 0, 0, 0], ["Tc", "3b", 0, 0, 0.5], ["F", "18h", 0.11, 0.89, 0.6366]], "relaxed_in": "r²SCAN", "starting_structure": "a guess, made by putting other elements into another crystal's structure, and relaxing or resizing it with learned potentials"}, "values": {"mean_charges_e": {"Cs": 0.97, "Tc": 2.72, "F": -0.61}, "mean_basin_volumes_Å3": {"Cs": 35.4, "Tc": 9.2, "F": 17.1}}, "ground_state": {"method": "r²SCAN", "program": "our DFT code", "energy_above_hull_meV_per_atom": 0, "magnetic_order": "ferromagnetic", "kind_of_order_is_decided_in_this_method": false}, "notes_on_the_results": {"notes": ["The remaining notes are on the crystal's structure and ground state.", "The magnetic order is undecided, since the lowest states are too close to rank with confidence.", "A distortion to a lower symmetry shifts atoms by up to 0.03 Å, which is averaged out in the structure that is given.", "Without a U, the gap in r²SCAN of a compound with moments on an open d shell can be several times too narrow."]}, "run_times": {"this_property": ["Our DFT code, r²SCAN single point with Bader charges (8 atoms, 288 k-points, spin-polarised): 32 s on 16 vCPUs (Intel Xeon)."]}}